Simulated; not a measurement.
{"material": "Pnma Ni₂Si(001) on Cmc2₁ Al₄CO₄(110)", "family": "metals on semiconductors and insulators", "design": {"substrate": "Al4CO4", "film": "Ni2Si", "fit": 1}, "method": "One abrupt interface between two stoichiometric slabs in vacuum, at 0 K, with the film strained to the substrate. Each crystal was relaxed beforehand in r²SCAN+rVV10 in VASP. The learned potential PET-MAD ranked its faces and endings, and with D3 chose the arrangement, and but for a ferromagnet set the film's thinning and inner displacements and each slab's far face, which DFT holds as they are. r²SCAN+rVV10 in our DFT code (PAW, 480 eV, dipole correction) relaxed up to 6 Å on each side of the interface, and the same atoms of each slab alone, for up to three pairs of endings. The values are those of the pair with the highest work of separation less what its two cuts cost in the potential. Band edges are those of the unstrained bulk crystals in HSE06, plus any spin–orbit shift from r²SCAN in VASP, lined up by the atoms' potentials in each slab's middle, and followed to the interface along any field there.", "check_against_measurements": {"summary": "The barriers were compared with published measurements on 249 pairs, whatever face was measured and with a pair's two barriers related by its measured gap, and were 0.45 eV off for electrons and 0.53 for holes (root mean square), with the largest misses on wide gaps. Their differences between two substrates under one metal beat predicting none, though for electrons only narrowly without the gaps of over 5 eV, but those between two metals on one substrate didn't: they were 0.44 eV off against 0.38, though 70% of those measured at 0.2 eV or more had the right sign. The works were compared with those of 62 pairs, mostly from liquid drops on ceramics or glass and then raised by 28% (the median by which the solid metals' calculated surface energies exceed their liquids' measured surface tensions), and were 0.76 J/m² too high on average, most of all on nitrides, SiC and diamond, and their differences were worse than predicting none (1.04 against 0.54 J/m²). The dipole is unchecked. Where two metals' barriers were calculated to differ by 0.65 eV or more, the measured difference was typically a third of that, so a ranking of metals is the calculation's, and may not hold in real contacts. The 25 electron barriers that were calculated at 0.6 eV or less, with 1.5 eV or more for holes, were 0.5 eV too low on average. About a fifth of the library was added after this comparison: most of its magnets, ordered alloys and semimetals, every crystal of over 24 atoms, and those with Pr, Nd or a noble gas. Eleven electron barriers with those metals, seven of them Cr's, were then 0.77 eV off, or 0.43 without Cr on BN, which was 2.2 eV too low. Three more were stopped unfinished.", "properties": {"electron barrier": {"bar": "missed, with an error in a change of substrate of 0.63 eV, against a bar of 0.40 and 1.31 for predicting no change", "least_change_taken_as_resolved": "0.65 eV"}, "hole barrier": {"bar": "missed, with an error in a change of substrate of 0.80 eV, against a bar of 0.40 and 1.71 for predicting no change", "least_change_taken_as_resolved": "0.8 eV"}}, "failed": {"a barrier's change between two metals on one substrate": "an error of 0.44 eV, against a bar of 0.40 and 0.38 for predicting no change", "work of separation": "an error in a change of 1.04 J/m², against a bar of 0.45 and 0.54 for predicting no change"}}, "known_limit": "Against measurements of liquid metals on crystals with a gap, this method's works of separation did worse than predicting no change. They are those of ideal, clean faces, and can be many times the measured ones, above all on diamond, SiC and nitrides. Where a line on other endings gives only their values, their warnings weren't printed. Such an ending may have a field, charge in its bands, next to no gap or rearranged atoms, as about half of those in a test of junctions did.", "warnings": ["Nothing tests whether the two crystals would react, or whether this interface could be grown. Other faces, endings or oxygen contents can give very different values."], "substrate": {"formula": "Al4CO4", "space_group": "Cmc2_1", "lattice_lengths_A": [5.732, 8.5, 9.073], "face": "(110)", "cells_in_the_ending": 1, "outer_planes_before_relaxing": "O, Al₂ at 0.7 Å, O at 1.2 Å, CO₂ at 1.8 Å", "hse06_gap_eV": 5.21, "spin_orbit_coupling_included": false, "bare_ionisation_energy_eV": 7.4, "bare_electron_affinity_eV": 2.19}, "film": {"formula": "Ni2Si", "space_group": "Pnma", "lattice_lengths_A": [4.913, 3.698, 6.996], "face": "(001)", "cells_in_the_ending": 1, "outer_planes_before_relaxing": "Ni, Si at 0.6 Å, Ni at 1.0 Å, Ni at 1.9 Å", "bare_work_function_eV": 4.84}, "fit": "5 cells of Ni₂Si(001) on 2 of Al₄CO₄(110), with [100] along [1-10], in 93.0 Å² and 264 atoms; the film is strained by +4.3% and −1.9% in the plane and −0.5% along its normal", "values": {"electron_barrier_eV": 2.35, "hole_barrier_eV": 2.86, "work_of_separation_J_per_m2": 1.0, "shortest_distance_across_A": 1.75, "interface_dipole_eV": 0.3}, "standard_errors": {}, "definitions": {"electron_barrier_eV": "The substrate's conduction edge less the Fermi level.", "hole_barrier_eV": "The Fermi level less the substrate's valence edge.", "work_of_separation_J_per_m2": "The energy to part the interface into two relaxed slabs, with the film still strained.", "shortest_distance_across_A": "The shortest distance between an atom of the substrate and one of the film.", "interface_dipole_eV": "How far joining raises the film's levels against the substrate's, from where a common vacuum level puts them."}, "search": ["the learned potential PET-MAD, with D3's dispersion, relaxed 96 placings of 3 pairs of endings, and has a work of separation of 1.17 J/m² for this one", "Al₄CO₄ ends, before relaxing and in one cell of its face, in O, Al₂ at 0.7 Å, O at 1.2 Å, CO₂ at 1.8 Å", "Ni₂Si ends, before relaxing and in one cell of its face, in Ni, Si at 0.6 Å, Ni at 1.0 Å, Ni at 1.9 Å"], "other_endings": ["in the same DFT with Ni₂Si ending in Si, Ni at 0.4 Å, Ni at 1.2 Å, Si at 1.6 Å, which ranks 0.03 J/m² behind: electron barrier 2.48 eV, hole barrier 2.73 eV, dipole +0.25 eV and work of separation 1.12 J/m²", "in the same DFT with Ni₂Si ending in Ni, Si at 0.4 Å, Ni at 1.0 Å, Ni at 1.6 Å, which ranks 0.04 J/m² behind: electron barrier 2.03 eV, hole barrier 3.18 eV, dipole +0.29 eV and work of separation 1.08 J/m²"], "bonding": "shortest distance across 1.75 Å (Si–O, the film's atom first); contacts within 1.17 times their covalent radii and 0.7 Å of both atoms' shortest: Si–O 2.2 per nm² at 1.75–1.78 Å, Ni–O 2.2 per nm² at 2.09–2.14 Å, Ni–Al 8.6 per nm² at 2.30–2.82 Å", "structure": {"cell_A": [[5.126, 0.0, 0.0], [0.0, 18.146, 0.0], [0.0, 0.0, 46.08]], "symbols": "O Al Al O C O O Al Al Al Al O O C O Al Al O O Al Al O C O O Al Al Al Al O O C O Al Al O O Al Al O C O O Al Al Al Al O O C O Al Al O O Al Al O C O O Al Al Al Al O O C O Al Al O O Al Al O C O O Al Al Al Al O O C O Al Al O O Al Al O C O O Al Al Al Al O O C O Al Al O O Al Al O C O O Al Al Al Al O O C O Al Al O O Al Al O C O O Al Al Al Al O O C O Al Al O Ni Si Ni Ni Si Ni Ni Si Ni Ni Si Ni Ni Si Ni Ni Si Ni Ni Si Ni Ni Si Ni Ni Si Ni Ni Si Ni Ni Si Ni Ni Si Ni Ni Si Ni Ni Si Ni Ni Si Ni Ni Si Ni Ni Si Ni Ni Si Ni Ni Si Ni Ni Si Ni Ni Si Ni Ni Si Ni Ni Si Ni Ni Si Ni Ni Si Ni Ni Si Ni Ni Si Ni Ni Si Ni Ni Si Ni Ni Si Ni Ni Si Ni Ni Si Ni Ni Si Ni Ni Si Ni Ni Si Ni Ni Si Ni Ni Si Ni Ni Si Ni Ni Si Ni Ni Si Ni", "substrate_atoms": 144, "positions_from_the_learned_potential_A": [[0.47, 2.81, 6.54], [4.39, 1.92, 7.37], [1.53, 3.63, 7.57], [4.77, 0.34, 7.83], [3.12, 2.97, 8.36], [3.07, 6.01, 8.5], [0.58, 4.89, 8.4], [1.47, 6.34, 8.95], [4.0, 4.62, 8.97], [4.9, 9.05, 9.51], [2.47, 1.87, 9.8], [3.26, 0.31, 10.18], [0.74, 1.4, 10.2], [0.73, 7.49, 10.21], [4.22, 4.81, 10.77], [2.17, 8.34, 11.18], [4.78, 6.43, 11.35], [2.46, 2.72, 11.37], [3.3, 7.24, 11.95], [0.98, 1.89, 11.95], [3.6, 3.8, 12.14], [1.6, 0.3, 12.56], [5.04, 2.94, 13.12], [5.04, 5.94, 13.12], [2.53, 4.84, 13.19], [3.31, 6.43, 13.54], [0.85, 4.53, 13.75], [1.71, 9.06, 14.33], [4.38, 1.9, 14.55], [0.03, 0.3, 14.89], [2.65, 1.41, 14.96], [2.66, 7.48, 14.97], [0.96, 4.84, 15.52], [4.09, 8.34, 15.94], [1.58, 6.43, 16.11], [4.4, 2.71, 16.14], [0.09, 7.24, 16.7], [2.91, 1.9, 16.72], [0.4, 3.8, 16.9], [3.53, 0.3, 17.32], [1.83, 2.94, 17.87], [1.84, 5.94, 17.87], [4.45, 4.84, 17.94], [0.11, 6.43, 18.29], [2.77, 4.53, 18.5], [3.63, 9.06, 19.08], [1.17, 1.9, 19.3], [1.96, 0.3, 19.65], [4.57, 1.41, 19.72], [4.58, 7.48, 19.72], [2.9, 4.81, 20.27], [0.89, 8.33, 20.68], [3.5, 6.41, 20.87], [1.15, 2.73, 20.87], [2.01, 7.22, 21.44], [4.81, 1.9, 21.47], [2.3, 3.77, 21.65], [0.34, 0.33, 22.06], [3.71, 2.91, 22.63], [3.72, 5.9, 22.6], [1.2, 4.77, 22.66], [1.97, 6.33, 23.0], [4.65, 4.46, 23.27], [0.34, 9.02, 23.77], [3.04, 1.98, 24.15], [3.93, 0.42, 24.34], [1.33, 1.7, 24.4], [1.18, 7.34, 24.37], [4.55, 4.75, 24.98], [2.56, 8.55, 24.99], [5.02, 6.34, 25.45], [3.71, 7.45, 25.85], [0.47, 11.88, 6.54], [4.39, 11.0, 7.37], [1.53, 12.71, 7.57], [4.77, 9.41, 7.83], [3.12, 12.04, 8.36], [3.07, 15.08, 8.5], [0.58, 13.97, 8.4], [1.47, 15.41, 8.95], [4.0, 13.7, 8.97], [4.9, 18.12, 9.51], [2.47, 10.94, 9.8], [3.26, 9.38, 10.18], [0.74, 10.47, 10.2], [0.73, 16.56, 10.21], [4.22, 13.89, 10.77], [2.17, 17.42, 11.18], [4.78, 15.5, 11.35], [2.46, 11.8, 11.37], [3.3, 16.32, 11.95], [0.98, 10.97, 11.95], [3.6, 12.87, 12.14], [1.6, 9.37, 12.56], [5.04, 12.02, 13.12], [5.04, 15.02, 13.12], [2.53, 13.91, 13.19], [3.31, 15.5, 13.54], [0.85, 13.6, 13.75], [1.71, 18.14, 14.33], [4.38, 10.97, 14.55], [0.03, 9.37, 14.89], [2.65, 10.48, 14.96], [2.66, 16.55, 14.97], [0.96, 13.91, 15.52], [4.09, 17.41, 15.94], [1.58, 15.5, 16.11], [4.4, 11.78, 16.14], [0.09, 16.32, 16.7], [2.91, 10.97, 16.72], [0.4, 12.87, 16.9], [3.53, 9.37, 17.32], [1.83, 12.02, 17.87], [1.84, 15.02, 17.87], [4.45, 13.91, 17.94], [0.11, 15.5, 18.29], [2.77, 13.6, 18.5], [3.63, 18.14, 19.08], [1.17, 10.97, 19.3], [1.96, 9.37, 19.65], [4.57, 10.48, 19.72], [4.58, 16.55, 19.72], [2.96, 13.89, 20.26], [0.91, 17.41, 20.71], [3.55, 15.49, 20.9], [1.19, 11.78, 20.9], [2.09, 16.37, 21.46], [4.81, 10.99, 21.5], [2.34, 12.88, 21.65], [0.31, 9.38, 22.03], [3.74, 12.05, 22.71], [3.78, 14.99, 22.67], [1.24, 14.0, 22.49], [2.05, 15.52, 23.04], [4.81, 13.58, 23.3], [0.52, 0.22, 23.85], [3.05, 11.09, 24.26], [3.87, 9.48, 24.25], [1.52, 10.15, 24.54], [1.34, 16.72, 24.41], [0.42, 13.69, 24.91], [3.06, 17.25, 25.12], [0.39, 15.35, 25.46], [3.76, 15.65, 25.35], [4.25, 9.82, 39.54], [0.39, 11.64, 39.21], [2.69, 11.64, 38.81], [1.07, 9.82, 38.0], [3.27, 9.82, 37.55], [4.67, 11.64, 36.95], [2.09, 11.64, 36.3], [0.74, 9.82, 35.74], [3.6, 9.83, 35.33], [0.13, 11.63, 34.49], [2.98, 11.65, 34.11], [1.64, 9.83, 33.52], [4.21, 9.83, 32.83], [0.42, 11.65, 32.24], [2.7, 11.65, 31.86], [1.05, 9.83, 31.03], [3.32, 9.84, 30.63], [4.66, 11.68, 30.06], [2.14, 11.67, 29.33], [0.77, 9.89, 28.83], [3.69, 9.93, 28.39], [0.15, 11.67, 27.55], [3.1, 11.77, 26.91], [1.79, 9.97, 26.8], [4.25, 13.45, 39.54], [0.39, 15.27, 39.21], [2.69, 15.27, 38.81], [1.07, 13.45, 38.0], [3.27, 13.45, 37.55], [4.67, 15.27, 36.95], [2.09, 15.27, 36.3], [0.74, 13.45, 35.74], [3.6, 13.46, 35.33], [0.13, 15.26, 34.49], [2.98, 15.28, 34.11], [1.64, 13.46, 33.52], [4.21, 13.46, 32.83], [0.42, 15.27, 32.24], [2.69, 15.27, 31.89], [1.03, 13.46, 31.02], [3.28, 13.46, 30.6], [4.59, 15.28, 30.14], [2.08, 15.3, 29.43], [0.74, 13.43, 28.79], [3.58, 13.5, 28.3], [0.11, 15.29, 27.81], [3.04, 15.26, 26.97], [1.61, 13.49, 26.65], [4.25, 17.08, 39.54], [0.39, 0.75, 39.21], [2.69, 0.75, 38.81], [1.07, 17.08, 38.0], [3.27, 17.08, 37.55], [4.67, 0.75, 36.95], [2.09, 0.75, 36.3], [0.74, 17.08, 35.74], [3.6, 17.08, 35.33], [0.13, 0.74, 34.49], [2.98, 0.76, 34.11], [1.64, 17.09, 33.52], [4.21, 17.08, 32.83], [0.42, 0.76, 32.24], [2.69, 0.77, 31.88], [1.03, 17.1, 31.05], [3.28, 17.1, 30.64], [4.6, 0.76, 30.06], [2.06, 0.8, 29.44], [0.66, 17.16, 28.87], [3.54, 17.07, 28.36], [0.04, 0.78, 27.57], [2.82, 0.76, 27.26], [1.53, 17.03, 26.8], [4.25, 2.57, 39.54], [0.39, 4.38, 39.21], [2.69, 4.38, 38.81], [1.07, 2.56, 38.0], [3.27, 2.57, 37.55], [4.67, 4.38, 36.95], [2.09, 4.38, 36.3], [0.74, 2.56, 35.74], [3.6, 2.57, 35.33], [0.13, 4.37, 34.49], [2.98, 4.39, 34.11], [1.64, 2.57, 33.52], [4.21, 2.57, 32.83], [0.42, 4.39, 32.24], [2.69, 4.38, 31.89], [0.99, 2.57, 30.97], [3.3, 2.58, 30.62], [4.67, 4.36, 29.98], [2.08, 4.36, 29.46], [0.8, 2.62, 28.6], [3.6, 2.62, 28.32], [0.13, 4.4, 27.33], [2.66, 4.3, 27.13], [1.7, 2.41, 26.32], [4.25, 6.2, 39.54], [0.39, 8.01, 39.21], [2.69, 8.01, 38.81], [1.07, 6.19, 38.0], [3.27, 6.19, 37.55], [4.67, 8.01, 36.95], [2.09, 8.01, 36.3], [0.74, 6.19, 35.74], [3.6, 6.2, 35.33], [0.13, 8.0, 34.49], [2.98, 8.02, 34.11], [1.64, 6.2, 33.52], [4.21, 6.2, 32.83], [0.42, 8.02, 32.24], [2.7, 8.01, 31.88], [1.02, 6.18, 31.0], [3.33, 6.18, 30.67], [4.64, 8.01, 30.04], [2.09, 7.97, 29.48], [0.73, 6.13, 28.73], [3.61, 6.1, 28.43], [0.28, 8.08, 27.65], [3.06, 8.09, 27.42], [1.8, 6.32, 26.75]], "relaxed_positions_A": [[0.47, 2.81, 6.54], [4.39, 1.92, 7.37], [1.53, 3.63, 7.57], [4.77, 0.34, 7.83], [3.12, 2.97, 8.36], [3.07, 6.01, 8.5], [0.58, 4.89, 8.4], [1.47, 6.34, 8.95], [4.0, 4.62, 8.97], [4.9, 9.05, 9.51], [2.47, 1.87, 9.8], [3.26, 0.31, 10.18], [0.74, 1.4, 10.2], [0.73, 7.49, 10.21], [4.22, 4.81, 10.77], [2.17, 8.34, 11.18], [4.78, 6.43, 11.35], [2.46, 2.72, 11.37], [3.3, 7.24, 11.95], [0.98, 1.89, 11.95], [3.6, 3.8, 12.14], [1.6, 0.3, 12.56], [5.04, 2.94, 13.12], [5.04, 5.94, 13.12], [2.53, 4.84, 13.19], [3.31, 6.43, 13.54], [0.85, 4.53, 13.75], [1.71, 9.06, 14.33], [4.38, 1.9, 14.55], [0.03, 0.3, 14.89], [2.65, 1.41, 14.96], [2.66, 7.48, 14.97], [0.96, 4.84, 15.52], [4.09, 8.34, 15.94], [1.58, 6.43, 16.11], [4.4, 2.71, 16.14], [0.09, 7.24, 16.7], [2.91, 1.9, 16.72], [0.4, 3.8, 16.9], [3.53, 0.3, 17.32], [1.83, 2.94, 17.87], [1.84, 5.94, 17.87], [4.45, 4.84, 17.94], [0.11, 6.43, 18.29], [2.77, 4.53, 18.5], [3.63, 9.06, 19.08], [1.17, 1.9, 19.3], [1.96, 0.3, 19.65], [4.57, 1.41, 19.72], [4.58, 7.48, 19.72], [2.89, 4.81, 20.27], [0.88, 8.34, 20.67], [3.49, 6.42, 20.85], [1.16, 2.71, 20.87], [1.99, 7.22, 21.4], [4.82, 1.9, 21.47], [2.29, 3.78, 21.64], [0.35, 0.34, 22.08], [3.71, 2.92, 22.63], [3.68, 5.9, 22.59], [1.17, 4.77, 22.64], [1.94, 6.34, 22.96], [4.63, 4.49, 23.27], [0.33, 9.06, 23.75], [3.04, 1.95, 24.09], [3.92, 0.4, 24.38], [1.37, 1.65, 24.48], [1.13, 7.39, 24.29], [4.58, 4.79, 24.98], [2.53, 8.51, 24.94], [5.09, 6.38, 25.45], [3.64, 7.4, 25.82], [0.47, 11.88, 6.54], [4.39, 11.0, 7.37], [1.53, 12.71, 7.57], [4.77, 9.41, 7.83], [3.12, 12.04, 8.36], [3.07, 15.08, 8.5], [0.58, 13.97, 8.4], [1.47, 15.41, 8.95], [4.0, 13.7, 8.97], [4.9, 18.12, 9.51], [2.47, 10.94, 9.8], [3.26, 9.38, 10.18], [0.74, 10.47, 10.2], [0.73, 16.56, 10.21], [4.22, 13.89, 10.77], [2.17, 17.42, 11.18], [4.78, 15.5, 11.35], [2.46, 11.8, 11.37], [3.3, 16.32, 11.95], [0.98, 10.97, 11.95], [3.6, 12.87, 12.14], [1.6, 9.37, 12.56], [5.04, 12.02, 13.12], [5.04, 15.02, 13.12], [2.53, 13.91, 13.19], [3.31, 15.5, 13.54], [0.85, 13.6, 13.75], [1.71, 18.14, 14.33], [4.38, 10.97, 14.55], [0.03, 9.37, 14.89], [2.65, 10.48, 14.96], [2.66, 16.55, 14.97], [0.96, 13.91, 15.52], [4.09, 17.41, 15.94], [1.58, 15.5, 16.11], [4.4, 11.78, 16.14], [0.09, 16.32, 16.7], [2.91, 10.97, 16.72], [0.4, 12.87, 16.9], [3.53, 9.37, 17.32], [1.83, 12.02, 17.87], [1.84, 15.02, 17.87], [4.45, 13.91, 17.94], [0.11, 15.5, 18.29], [2.77, 13.6, 18.5], [3.63, 18.14, 19.08], [1.17, 10.97, 19.3], [1.96, 9.37, 19.65], [4.57, 10.48, 19.72], [4.58, 16.55, 19.72], [2.94, 13.91, 20.27], [0.9, 17.42, 20.7], [3.53, 15.5, 20.9], [1.17, 11.8, 20.9], [2.07, 16.38, 21.48], [4.8, 11.0, 21.48], [2.32, 12.9, 21.64], [0.32, 9.42, 22.02], [3.71, 12.05, 22.71], [3.77, 15.01, 22.69], [1.22, 14.01, 22.5], [2.02, 15.52, 23.04], [4.79, 13.58, 23.3], [0.51, 0.21, 23.86], [3.03, 11.07, 24.24], [3.85, 9.48, 24.26], [1.51, 10.15, 24.59], [1.32, 16.7, 24.46], [0.39, 13.67, 24.93], [3.04, 17.24, 25.14], [0.37, 15.32, 25.48], [3.73, 15.63, 25.43], [4.3, 9.77, 39.62], [0.45, 11.59, 39.29], [2.74, 11.59, 38.89], [1.13, 9.77, 38.08], [3.32, 9.77, 37.63], [4.72, 11.59, 37.03], [2.15, 11.58, 36.38], [0.8, 9.77, 35.82], [3.66, 9.77, 35.41], [0.19, 11.58, 34.57], [3.03, 11.6, 34.19], [1.7, 9.78, 33.6], [4.26, 9.77, 32.91], [0.47, 11.59, 32.32], [2.75, 11.6, 31.94], [1.08, 9.79, 31.09], [3.33, 9.79, 30.68], [4.68, 11.61, 30.13], [2.15, 11.6, 29.38], [0.76, 9.82, 28.88], [3.68, 9.85, 28.42], [0.15, 11.59, 27.6], [3.06, 11.68, 27.0], [1.75, 9.84, 26.86], [4.3, 13.4, 39.62], [0.45, 15.22, 39.29], [2.74, 15.22, 38.89], [1.13, 13.4, 38.08], [3.32, 13.4, 37.63], [4.72, 15.21, 37.03], [2.15, 15.21, 36.38], [0.8, 13.4, 35.82], [3.66, 13.4, 35.41], [0.19, 15.21, 34.57], [3.03, 15.22, 34.19], [1.7, 13.41, 33.6], [4.26, 13.4, 32.91], [0.47, 15.22, 32.32], [2.73, 15.21, 31.96], [1.06, 13.4, 31.08], [3.3, 13.41, 30.66], [4.64, 15.21, 30.22], [2.11, 15.23, 29.48], [0.75, 13.36, 28.85], [3.59, 13.43, 28.35], [0.13, 15.22, 27.85], [3.05, 15.2, 27.02], [1.58, 13.44, 26.69], [4.3, 17.03, 39.62], [0.45, 0.7, 39.29], [2.74, 0.7, 38.89], [1.13, 17.03, 38.08], [3.32, 17.03, 37.63], [4.72, 0.7, 37.03], [2.15, 0.7, 36.38], [0.8, 17.03, 35.82], [3.66, 17.03, 35.41], [0.19, 0.69, 34.57], [3.03, 0.71, 34.19], [1.7, 17.04, 33.6], [4.26, 17.03, 32.91], [0.47, 0.71, 32.32], [2.74, 0.71, 31.96], [1.06, 17.04, 31.11], [3.3, 17.04, 30.7], [4.63, 0.7, 30.17], [2.08, 0.72, 29.52], [0.67, 17.08, 28.93], [3.56, 17.0, 28.42], [0.06, 0.72, 27.67], [2.82, 0.68, 27.34], [1.53, 16.98, 26.85], [4.3, 2.51, 39.62], [0.45, 4.33, 39.29], [2.74, 4.33, 38.89], [1.13, 2.51, 38.08], [3.32, 2.51, 37.63], [4.72, 4.33, 37.03], [2.15, 4.33, 36.38], [0.8, 2.51, 35.82], [3.66, 2.52, 35.41], [0.19, 4.32, 34.57], [3.03, 4.34, 34.19], [1.7, 2.52, 33.6], [4.26, 2.52, 32.91], [0.47, 4.34, 32.32], [2.75, 4.32, 31.96], [1.03, 2.52, 31.05], [3.3, 2.52, 30.68], [4.68, 4.3, 30.13], [2.11, 4.31, 29.5], [0.8, 2.55, 28.7], [3.6, 2.53, 28.39], [0.12, 4.33, 27.48], [2.76, 4.22, 27.16], [1.68, 2.34, 26.42], [4.3, 6.14, 39.62], [0.45, 7.96, 39.29], [2.74, 7.96, 38.89], [1.13, 6.14, 38.08], [3.32, 6.14, 37.63], [4.72, 7.96, 37.03], [2.15, 7.96, 36.38], [0.8, 6.14, 35.82], [3.66, 6.14, 35.41], [0.19, 7.95, 34.57], [3.03, 7.97, 34.19], [1.7, 6.15, 33.6], [4.26, 6.14, 32.91], [0.47, 7.96, 32.32], [2.75, 7.97, 31.96], [1.07, 6.14, 31.12], [3.34, 6.14, 30.73], [4.67, 7.97, 30.18], [2.14, 7.93, 29.5], [0.69, 6.07, 28.93], [3.65, 6.03, 28.5], [0.27, 7.96, 27.76], [3.12, 7.97, 27.39], [1.74, 6.19, 27.04]], "largest_force_eV_per_A": 0.037}, "run_times": ["structure search with the learned potential PET-MAD and D3 (264 atoms): 1,504 s on 16 vCPUs (AMD EPYC).", "r²SCAN+rVV10 potentials and edges of a bulk crystal in our DFT code (18 atoms): 7 s on 16 vCPUs (AMD EPYC).", "HSE06 band edges of a bulk crystal in our DFT code (18 atoms): 10 s on 16 vCPUs (AMD EPYC).", "r²SCAN+rVV10 relaxation of a slab in our DFT code, 7 runs (120 to 264 atoms): 94 to 1,819 s each on 16 vCPUs (AMD EPYC, Intel Xeon).", "r²SCAN+rVV10 single point of a slab in our DFT code, 7 runs (120 to 264 atoms): 72 to 1,048 s each on 16 vCPUs (AMD EPYC, Intel Xeon)."]}